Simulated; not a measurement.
{"series": "Adsorption of water and the alcohols, ROH, on Ge(100)-(2×1), with one OH and one H on each dimer, and every OH on the same side of the row", "what_changes": "the group R", "about": "These values are gathered from the members' own records, and the series may have further members that aren't given here. A pair of members is compared in the methods that have both. The methods disagree on it if two put it in opposite orders, each by more than any stated margin, and it's otherwise too close to tell if one is within that margin. Signs are counted likewise. A percentage is null where the mean size is within the margin. Agreement between methods doesn't show that they're right.", "quantities": [{"quantity": "adsorption energy, in eV", "methods_and_checks": ["Plane-wave PAW DFT, with one adsorbate in a periodic slab's cell. A learned potential proposed the poses, r²SCAN+rVV10 relaxed the best, and the other functionals took its lowest structure, which they relaxed again on metals and left as it was elsewhere, so another form may be lower in them. Each value is for the lowest structure found in which the adsorbate stays whole, counted from the clean slab and the free adsorbate, and is negative for binding. A member that reacted in every start, or in effect in its lowest structure, is missing. Reactions weren't searched for and no barrier was calculated, so a member with no remark on a lower product may be only metastable too. Members can also differ in their cell, as each one's coverage shows, and unlike surfaces in their slab's thickness and in how fully they're ended."], "members": [{"member": "H2O", "note": "0.8 per nm²; hydrogen-bonded; its class is unchecked against measurements", "r²SCAN+rVV10": -0.71, "rev-vdW-DF2": -0.66, "RPBE-D3": -0.58, "HSE06-D3": -0.66, "ωB97M-V": -0.67}, {"member": "MeOH", "note": "0.8 per nm²; hydrogen-bonded; its class is unchecked against measurements", "r²SCAN+rVV10": -0.78, "rev-vdW-DF2": -0.74, "RPBE-D3": -0.65, "HSE06-D3": -0.75, "ωB97M-V": -0.73}, {"member": "EtOH", "note": "0.8 per nm²; hydrogen-bonded; its class is unchecked against measurements", "r²SCAN+rVV10": -0.82, "rev-vdW-DF2": -0.78, "RPBE-D3": -0.7, "HSE06-D3": -0.8, "ωB97M-V": -0.78}, {"member": "iPrOH", "note": "0.8 per nm²; hydrogen-bonded; its class is unchecked against measurements", "r²SCAN+rVV10": -0.86, "rev-vdW-DF2": -0.82, "RPBE-D3": -0.75, "HSE06-D3": -0.85, "ωB97M-V": -0.82}], "agreement": {"margin": 0.05, "all methods": {"on_each_member's_sign": {"agree": 4, "disagree": 0}, "on_each_pair's_order": {"agree": 4, "disagree": 0, "too_close_to_tell": 2}}, "rev-vdW-DF2 against r²SCAN+rVV10": {"on_each_member's_sign": {"agree": 4, "disagree": 0}, "on_each_pair's_order": {"agree": 4, "disagree": 0, "too_close_to_tell": 2}, "mean_difference": 0.0425, "mean_absolute_difference_as_percent_of_the_mean_size": 5.4, "mean_absolute_difference_in_changes_between_members_as_percent_of_their_mean_size": 6.1}, "RPBE-D3 against r²SCAN+rVV10": {"on_each_member's_sign": {"agree": 4, "disagree": 0}, "on_each_pair's_order": {"agree": 4, "disagree": 0, "too_close_to_tell": 2}, "mean_difference": 0.122, "mean_absolute_difference_as_percent_of_the_mean_size": 15.5, "mean_absolute_difference_in_changes_between_members_as_percent_of_their_mean_size": 14.3}, "HSE06-D3 against r²SCAN+rVV10": {"on_each_member's_sign": {"agree": 4, "disagree": 0}, "on_each_pair's_order": {"agree": 4, "disagree": 0, "too_close_to_tell": 2}, "mean_difference": 0.0275, "mean_absolute_difference_as_percent_of_the_mean_size": 3.5, "mean_absolute_difference_in_changes_between_members_as_percent_of_their_mean_size": 26.5}, "ωB97M-V against r²SCAN+rVV10": {"on_each_member's_sign": {"agree": 4, "disagree": 0}, "on_each_pair's_order": {"agree": 4, "disagree": 0, "too_close_to_tell": 2}, "mean_difference": 0.0425, "mean_absolute_difference_as_percent_of_the_mean_size": 5.4, "mean_absolute_difference_in_changes_between_members_as_percent_of_their_mean_size": 6.1}}}]}